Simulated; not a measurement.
{"formula": "Ca3RuO6", "space_group": "P2_1/c", "property": "phonon spectrum", "method": {"name": "harmonic phonons by finite displacements in r²SCAN", "program": "The DFT code for the forces and phonopy 4.13 for the interpolation, with our own scripts for the force constants and sums", "known_error": "In our tests on crystals that r²SCAN makes magnetic metals, the highest optical frequency at Γ, without any longitudinal shift, was typically 4% from the measured one and at worst 19% (12 crystals), but it gave a stable ferromagnet (hcp Co) a large imaginary mode in two programs."}, "notes": ["The force constants are from frozen waves at 8 distinct wavevectors, on a superlattice that is at least 11 Å across.", "The electrons are smeared by 0.15 eV, which weakens any anomaly that comes from the Fermi surface.", "The sums over the modes are given whether or not the crystal survives to each temperature, and leave out anharmonicity, thermal expansion, the electrons' part and the spins' part.", "The k-points can move a metal's low modes far: in our tests a denser mesh raised one by half in one metal, and made a large imaginary one real in another.", "The spectrum is that of this magnetic state, and weak moments that the real metal lacks could hide an instability.", "An instability that the Fermi surface causes between the calculated wavevectors could be missed, as could a weak one to a uniform strain.", "The Debye temperature is that of a Debye spectrum with the same mean frequency, and can lie far from the usual one, which rests on the sound waves.", "The dispersion's lines are in the reciprocal axes of the conventional cell, and run from Γ up to the wave that doubles the primitive cell. A point with * is interpolated, which is least sure for the lowest branches, and can make a real mode imaginary.", "Wavevectors q are in the reciprocal axes of the conventional cell.", "The remaining notes are on the crystal's structure and ground state.", "Without a U, r²SCAN can turn an insulating oxide or halide with moments into a metal.", "r²SCAN can give a metal moments that are too large, or that the real one lacks, and can choose the wrong order."], "caution": "Some of these results are doubtful; see the notes after them.", "values": {"has_imaginary_modes": false, "highest_frequency_cm-1": 723, "optical_frequencies_at_gamma_cm-1": [89, 109, 125, 126, 129, 141, 147, 153, 169, 173, 176, 186, 187, 206, 209, 218, 234, 234, 234, 239, 247, 247, 267, 275, 282, 282, 288, 289, 299, 310, 328, 342, 371, 372, 383, 391, 391, 399, 416, 425, 427, 438, 439, 452, 453, 471, 513, 519, 536, 540, 542, 554, 575, 580, 611, 645, 723], "frequencies_at_zone_boundary_cm-1": {"q = (1/2, 0, 0)": [55, 75, 96, 97, 102, 105, 115, 131, 133, 136, 148, 171, 186, 187, 188, 190, 192, 204, 212, 220, 232, 234, 236, 239, 265, 267, 270, 280, 292, 300, 313, 314, 317, 329, 335, 338, 387, 388, 393, 399, 401, 410, 414, 415, 418, 426, 443, 464, 495, 505, 519, 531, 540, 555, 561, 576, 605, 612, 694, 699], "q = (0, 0, 1/2)": [62, 62, 76, 76, 107, 107, 130, 130, 148, 148, 162, 162, 179, 179, 187, 187, 201, 201, 213, 213, 226, 226, 245, 245, 263, 263, 271, 271, 292, 292, 306, 306, 325, 325, 350, 350, 377, 377, 393, 393, 411, 411, 424, 424, 436, 436, 446, 446, 501, 501, 529, 529, 538, 538, 568, 568, 577, 577, 706, 706], "q = (1/2, 1/2, 1/2)": [80, 80, 105, 105, 112, 112, 133, 133, 144, 144, 152, 152, 158, 158, 164, 164, 190, 190, 206, 206, 229, 229, 238, 238, 252, 252, 279, 279, 280, 280, 310, 310, 331, 331, 359, 359, 385, 385, 408, 408, 410, 410, 423, 423, 442, 442, 460, 460, 513, 513, 539, 539, 556, 556, 569, 569, 609, 609, 647, 647], "q = (0, 1/2, 0)": [80, 80, 94, 94, 116, 116, 130, 130, 142, 142, 150, 150, 167, 167, 191, 191, 205, 205, 214, 214, 228, 228, 257, 257, 267, 267, 272, 272, 284, 284, 297, 297, 332, 332, 351, 351, 381, 381, 395, 395, 406, 406, 421, 421, 436, 436, 448, 448, 504, 504, 516, 516, 554, 554, 576, 576, 589, 589, 692, 692], "q = (0, 1/2, 1/2)": [80, 80, 90, 90, 118, 118, 125, 125, 141, 141, 142, 142, 191, 191, 193, 193, 206, 206, 221, 221, 222, 222, 245, 245, 269, 269, 277, 277, 289, 289, 303, 303, 326, 326, 349, 349, 381, 381, 395, 395, 408, 408, 423, 423, 436, 436, 445, 445, 484, 484, 514, 514, 547, 547, 572, 572, 610, 610, 699, 699], "q = (1/2, 0, 1/2)": [85, 85, 96, 96, 111, 111, 122, 122, 130, 130, 142, 142, 175, 175, 187, 187, 210, 210, 212, 212, 228, 228, 241, 241, 268, 268, 282, 282, 294, 294, 311, 311, 314, 314, 341, 341, 383, 383, 395, 395, 407, 407, 422, 422, 438, 438, 452, 452, 508, 508, 530, 530, 553, 553, 566, 566, 595, 595, 692, 692], "q = (1/2, 1/2, 0)": [86, 86, 99, 99, 115, 115, 128, 128, 136, 136, 143, 143, 160, 160, 181, 181, 185, 185, 207, 207, 236, 236, 254, 254, 256, 256, 274, 274, 281, 281, 311, 311, 332, 332, 352, 352, 388, 388, 396, 396, 410, 410, 418, 418, 443, 443, 459, 459, 516, 516, 532, 532, 564, 564, 586, 586, 596, 596, 655, 655]}, "dispersion_cm-1": {"(ζ, 0, 0)": {"ζ = 0": [0, 0, 0, 89, 109, 125, 126, 129, 141, 147, 153, 169, 173, 176, 186, 187, 206, 209, 218, 234, 234, 235, 239, 247, 247, 267, 275, 282, 282, 288, 289, 299, 310, 328, 342, 371, 372, 383, 391, 391, 399, 416, 425, 427, 438, 439, 452, 453, 471, 513, 519, 536, 540, 542, 555, 575, 580, 611, 645, 723], "ζ = 1/4*": [65, 66, 75, 101, 106, 113, 116, 126, 132, 133, 155, 157, 172, 185, 188, 195, 198, 207, 214, 222, 222, 234, 245, 248, 261, 268, 274, 283, 286, 297, 299, 308, 314, 329, 336, 356, 380, 383, 389, 390, 404, 415, 418, 423, 431, 432, 439, 462, 488, 513, 525, 542, 547, 548, 558, 568, 585, 590, 681, 712], "ζ = 1/2": [55, 75, 96, 97, 102, 105, 115, 131, 133, 136, 148, 171, 186, 187, 188, 190, 192, 204, 212, 220, 232, 234, 236, 239, 265, 267, 270, 280, 292, 300, 313, 314, 317, 329, 335, 338, 387, 388, 393, 399, 401, 410, 414, 415, 418, 426, 443, 464, 495, 505, 519, 531, 540, 555, 561, 576, 605, 612, 694, 699]}, "(0, ζ, 0)": {"ζ = 0": [0, 0, 0, 89, 109, 125, 126, 129, 141, 147, 153, 169, 173, 176, 186, 187, 206, 209, 218, 234, 234, 235, 239, 247, 247, 267, 275, 282, 282, 288, 289, 299, 310, 328, 342, 371, 372, 383, 391, 391, 399, 416, 425, 427, 438, 439, 452, 453, 471, 513, 519, 536, 540, 542, 555, 575, 580, 611, 645, 723], "ζ = 1/4*": [44, 58, 94, 101, 103, 114, 126, 136, 137, 140, 148, 156, 169, 183, 185, 194, 195, 209, 212, 215, 235, 240, 246, 250, 252, 266, 274, 281, 285, 289, 293, 302, 320, 336, 343, 358, 380, 384, 389, 393, 404, 411, 421, 421, 431, 443, 449, 456, 484, 512, 516, 520, 549, 553, 561, 577, 589, 601, 658, 716], "ζ = 1/2": [80, 80, 94, 94, 116, 116, 130, 130, 142, 142, 150, 150, 167, 167, 191, 191, 205, 205, 214, 214, 228, 228, 257, 257, 267, 267, 272, 272, 284, 284, 297, 297, 332, 332, 351, 351, 381, 381, 395, 395, 406, 406, 421, 421, 436, 436, 448, 448, 504, 504, 516, 516, 554, 554, 576, 576, 589, 589, 692, 692]}, "(0, 0, ζ)": {"ζ = 0": [0, 0, 0, 89, 109, 125, 126, 129, 141, 147, 153, 169, 173, 176, 186, 187, 206, 209, 218, 234, 234, 235, 239, 247, 247, 267, 275, 282, 282, 288, 289, 299, 310, 328, 342, 371, 372, 383, 391, 391, 399, 416, 425, 427, 438, 439, 452, 453, 471, 513, 519, 536, 540, 542, 555, 575, 580, 611, 645, 723], "ζ = 1/4*": [34, 41, 73, 83, 100, 104, 126, 135, 144, 154, 161, 166, 171, 182, 185, 193, 201, 202, 206, 226, 231, 236, 237, 251, 251, 267, 270, 276, 288, 296, 298, 302, 316, 327, 343, 364, 374, 380, 391, 392, 400, 419, 424, 430, 433, 440, 444, 452, 479, 518, 520, 527, 537, 554, 562, 565, 578, 587, 676, 720], "ζ = 1/2": [62, 62, 76, 76, 107, 107, 130, 130, 148, 148, 162, 162, 179, 179, 187, 187, 201, 201, 213, 213, 226, 226, 245, 245, 263, 263, 271, 271, 292, 292, 306, 306, 325, 325, 350, 350, 377, 377, 393, 393, 411, 411, 424, 424, 436, 436, 446, 446, 501, 501, 529, 529, 538, 538, 568, 568, 577, 577, 706, 706]}}, "density_of_states": {"bin_width_cm-1": 40, "percent_of_modes": [0, 2, 8, 10, 9, 8, 9, 8, 6, 6, 9, 5, 4, 6, 6, 1, 1, 2, 0]}, "mean_frequency_cm-1": 323, "mean_frequency_by_element_cm-1": {"Ca": 210, "Ru": 265, "O": 388}, "debye_temperature_of_the_mean_frequency_K": 619, "widest_gap_cm-1": 33, "branch_groups": [{"branches": 48, "range_cm-1": [0, 464], "kinetic_energy_percent": {"O": 52, "Ca": 37, "Ru": 11}}, {"branches": 10, "range_cm-1": [471, 612], "kinetic_energy_percent": {"O": 93}}, {"branches": 2, "range_cm-1": [645, 723], "kinetic_energy_percent": {"O": 91}}], "zero_point_energy_meV_per_atom": 60.0, "vibrational_free_energy_meV_per_atom": {"50 K": 60, "100 K": 58, "200 K": 49, "298 K": 32, "600 K": -59, "1000 K": -235}, "vibrational_entropy_J_per_K_mol_atoms": {"50 K": 1.1, "100 K": 4.8, "200 K": 13.2, "298 K": 20.5, "600 K": 35.9, "1000 K": 48.2}, "isochoric_heat_capacity_J_per_K_mol_atoms": {"50 K": 2.8, "100 K": 8.3, "200 K": 16.2, "298 K": 20.0, "600 K": 23.5, "1000 K": 24.4}, "isochoric_specific_heat_at_298_K_J_per_g_K": 0.63, "mean_on_site_force_constant_N_per_m": {"Ca": 123, "Ru": 584, "O": 166}, "rms_displacement_along_one_axis_at_298_K_Å": {"Ca": 0.089, "Ru": 0.061, "O": 0.094}, "rms_displacement_along_one_axis_at_0_K_Å": {"Ca": 0.049, "Ru": 0.031, "O": 0.06}, "rms_displacement_by_axis_at_298_K_Å": {"Ca": {"a": 0.09, "b": 0.081, "c": 0.093}, "Ru": {"a": 0.062, "b": 0.059, "c": 0.062}, "O": {"a": 0.093, "b": 0.089, "c": 0.095}}}, "structure": {"cell": {"a": 5.511, "b": 5.788, "c": 9.641, "beta": 124.73}, "sites": [["Ca", "2a", 0, 0, 0], ["Ca", "4e", 0.2657, 0.0632, 0.7461], ["Ru", "2d", 0.5, 0, 0.5], ["O", "4e", 0.1592, 0.0478, 0.2749], ["O", "4e", 0.2735, 0.6791, 0.0555], ["O", "4e", 0.4009, 0.2242, 0.0688]], "relaxed_in": "r²SCAN", "starting_structure": "a guess, made by putting other elements into another crystal's structure, and relaxing or resizing it with learned potentials"}, "ground_state": {"method": "r²SCAN", "program": "dft", "energy_above_hull_meV_per_atom": 8, "magnetic_order": "ferromagnetic"}, "notes_on_the_results": {"notes": ["The zone's boundary is listed only where a wave doubles the cell. The softest mode there has 56% of its kinetic energy on Ca and 44% on O.", "It's calculated as a metal, without LO–TO splitting, so if the real crystal has a gap, the top of each band of modes may be too low.", "The forces are those of its calculated ferromagnetic order at 0 K.", "The remaining notes are on the crystal's structure and ground state.", "The ground state leaves out spin–orbit coupling, which is strong on Ru, and can change or remove the moments, and with them the order and any gap."]}, "run_times": {"this_property": ["r²SCAN single point, 146 runs (spin-polarised): from 27 s (20 atoms, 192 k-points) to 2.7 min (40 atoms, 96 k-points) on 16 vCPUs (AMD EPYC), summing to 4.6 h.", "phonopy, phonon spectrum and thermal properties from given force constants (20 atoms): 2 s on 4 vCPUs (AMD EPYC).", "phonopy, phonon density of states from given force constants (20 atoms): 1 s on 4 vCPUs (AMD EPYC).", "phonopy, phonon dispersion from given force constants (20 atoms): 2 s on 4 vCPUs (AMD EPYC).", "Together these used 74 vCPU-hours."]}}